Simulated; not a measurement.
{"formula": "Ni6AgAl", "space_group": "P4/mmm", "property": "Bader charges", "method": {"name": "r²SCAN, with Bader's analysis of the density", "program": "our DFT code", "known_error": "In our tests on over 100 crystals, our DFT code's and VASP's mean charges of an element differed by 0.01 e in the median, and by about 0.3 e at most, in perchlorates, where our DFT code's match a calculation with all the electrons."}, "notes": ["Sites are numbered by element in the order of the structure's list, and are given only where an element's atoms differ by 0.05 e or more.", "A Bader charge is not an oxidation state: in a salt it's usually smaller, and in an alloy it also counts how the atoms share the space.", "Our own script averages the atoms' charges, and gives any maximum of the density on a bond between two like atoms of a non-metal or metalloid to those atoms.", "Electrons between the atoms, as in an electride, count as an atom's unless the density has a maximum there.", "The remaining notes are on the crystal's structure and ground state.", "r²SCAN can give a metal moments that are too large, or that the real one lacks, and can choose the wrong order."], "values": {"mean_charges_e": {"Ni": -0.31, "Ag": -0.16, "Al": 2.05}, "charges_of_unlike_sites_e": {"Ni1": 0.04, "Ni2": -0.52, "Ni3": -0.35}, "mean_basin_volumes_Å3": {"Ni": 12.2, "Ag": 14.4, "Al": 5.0}}, "structure": {"cell": {"a": 3.591, "c": 7.177}, "sites": [["Ni", "1a", 0, 0, 0], ["Ni", "1b", 0, 0, 0.5], ["Ni", "4i", 0, 0.5, 0.2612], ["Ag", "1c", 0.5, 0.5, 0], ["Al", "1d", 0.5, 0.5, 0.5]], "relaxed_in": "r²SCAN", "starting_structure": "a guess, made by putting other elements into a known structure and scaling its cell"}, "ground_state": {"method": "r²SCAN", "program": "our DFT code", "energy_above_hull_meV_per_atom": 151, "magnetic_order": "ferromagnetic"}, "run_times": {"this_property": ["Our DFT code, r²SCAN single point with Bader charges (8 atoms, 968 k-points, spin-polarised): 65 s on 4 vCPUs (AMD EPYC)."]}}